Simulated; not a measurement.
{"series": "Thermal ALD from Ni(EtCp)2 and SiH3Cl", "what_changes": "the film or its face", "about": "These values are gathered from the members' own records, and the series may have further members that aren't given here. A pair of members is compared in the methods that have both. The methods disagree on it if two put it in opposite orders, each by more than any stated margin, and it's otherwise too close to tell if one is within that margin. Signs are counted likewise. A percentage is null where the mean size is within the margin. Agreement between methods doesn't show that they're right.", "quantities": [{"quantity": "the lowest temperature at which the precursor by itself goes on depositing its metal, or a carbide, nitride, oxide or phosphide of it, in K", "methods_and_checks": ["Our own mean-field simulations of thermal ALD on one face of the film, every 25 °C from 50 to 650 °C, with rate constants from plane-wave DFT: rev-vdW-DF2's structures and vibrations, and each functional's single points. Doses are 10 Pa of the precursor for 2 s and 100 Pa of each co-reactant for 10 s. optB88-vdW is close kin to rev-vdW-DF2, and RPBE has no dispersion, which can give a molecule a false barrier to landing. The model has only the film's own surface and buries free carbon only where a quantity says so, so it can miss the decomposition that ends a real window. It assumes that by-products never return, so that an uphill cycle can run, that a dose of Si or B limits itself, and that just one layer of a compound film can react in a cycle, and mixes freely. It also assumes that H and a co-reactant's own species don't crowd the precursor's, though in DFT's layers they do. Many windows rest on that, so a note gives rev-vdW-DF2's value with shared crowding where it differs. Each cycle has its own list of steps, whose choice can change a carbon-bearing precursor's growth hundreds of times, and decide whether there is any. A full layer can jam, since a step's products need their whole size in it, which can give a false lack of growth. Growth can be very sensitive to those sizes: making one residue 7% smaller cut one cycle's a hundredfold, and giving fragments that differ only in H their own sizes, in place of one, moved some onsets by over 200 K, in several functionals alike. Growth counts as the film's where it's near its composition, the precursor doesn't go on depositing with its residues, and no one foreign solid stays favoured, with over one atom a nm² of its foreign elements on the face, through all the doses (in unlimited growth, the precursor's) of the last cycle, or of most of the last ones where they swing. One usually is after some dose, so a real film may be impure. Growth doesn't count as self-limited where a longer dose of the precursor, or of a co-reactant with Al or Zn, was found to raise the deposit steeply, to several layers. All four functionals put every checked deposition from a halide, a carbonyl or RuO4 too far uphill, by about half of its enthalpy's mean size, so a lack of growth, or etching, may be false even where they agree. This model missed our pass mark against published processes (70% of each outcome right, and temperatures within 50 K, better than guessing their median and 75% in order). So did an earlier version, whose cases guided its changes. It ran at its own doses, on flat faces, and is fitted to no case, but wasn't built blind to any. Growth counted, self-limited or not, at any temperature that the paper tried, unless one foreign solid stayed favoured. The figures are rev-vdW-DF2's. Its new cases are too few for a pass. Of 6 processes that grew the metal, it grew it in 3, but all of those are just old cases with one more dose. In 6 that grew an oxide or a nitride, it grew no metal, but nothing else either. For 7 precursors, its temperatures of decomposition were a mean 219 K from the published ones (42% of the absolute temperature; +162 K with its sign), or 120 K (23%; +40 K) if their carbon can become graphite, against 85 K for guessing their median. Many of the published ones are only upper bounds, and one is disputed. On the old cases, which are no test of the changes, it grew the metal in 19 of the 24 that did (RPBE in 4, and rev-vdW-DF2 in 2 if every adsorbate crowds every other), and wrongly in 3 of the 11 that didn't. It was off by 78 K (16%; +58 K) in 18 lowest reported temperatures of growth, against 47 K for guessing, and by 267 K (50%; +255 K) in 8 of decomposition, or 126 K (24%; +37 K) with graphite, against 86 K. Temperatures outside 50 to 650 °C count as those ends, and without graphite 9 of the 15 precursors didn't decompose below 650 °C. Most of the processes that grew the metal burn the ligands of Ru, Rh or Ir, and none confirms the model's growth from a chloride, or of a silicide or an aluminide. The model also missed our pass mark on published processes for Co, Cu, Ni, Pt, W and four nitrides, with no silicide or aluminide among them. They were listed beforehand, but the model was then changed after runs on closely related cycles, and a few weren't calculated. In rev-vdW-DF2 it grew the metal in 13 of 15 that did (7 if every adsorbate crowds every other, and 4 in RPBE), though two of those were only a Cu precursor's own decomposition. The count stayed at 13 until more of nitrogen's steps were added, which made it 14, but that came after these results had been seen, so the gain is no test. It grew the metal in just 2 of 12 more that had been set aside as poorer tests. It grew a conducting nitride in 2 of 10 that did, and only from 450 °C. Of 28 that gave an oxide, another nitride or nothing, it wrongly grew the conductor in 11 (4 with that crowding), and nothing in 14. With O₂ or O₃ as the only co-reactant, all 12 processes of Co, Cu, Ni and W really gave oxides, but it gave the metal in 7. It was off by a mean 122 K (23% of the absolute temperature; +89 K with its sign) in 11 lowest reported temperatures of growth, most of all on the nitrides, against 79 K for guessing their median. In 11 temperatures of decomposition, many only bounds and none on Cu or Ni, it was off by 264 K (51%; +264 K), or 135 K (26%; +84 K) with graphite, against 66 K. Those figures count as 650 °C the 2 that didn't grow below that, and the 7 that didn't decompose (1 with graphite)."], "members": [{"member": "NiSi(010)", "note": "No temperature can be given in r²SCAN+rVV10 and RPBE. With shared crowding, 448 K. Any metal from the precursor by itself grows at this compound face's rates, though it would soon cover the face, so such growth may be false. The precursor's carbon has no sink in the model's main runs, so any that stays shuts the face, and limits the growth by assumption. A lack of deposition by the precursor alone, or a window's upper end, is therefore no sign that it's stable. In the other limit, if its carbon can also become graphite with no barrier, which may be too easy, the precursor alone first goes on depositing at 400 °C in rev-vdW-DF2. Only bare C atoms and chains become graphite, so any other fragments can jam the face, and delay that by over 100 K.", "rev-vdW-DF2": 723.0, "optB88-vdW": 473.0}, {"member": "NiSi(111)", "note": "No temperature can be given in RPBE. With shared crowding, none. Any metal from the precursor by itself grows at this compound face's rates, though it would soon cover the face, so such growth may be false. The precursor's carbon has no sink in the model's main runs, so any that stays shuts the face, and limits the growth by assumption. A lack of deposition by the precursor alone, or a window's upper end, is therefore no sign that it's stable. In the other limit, if its carbon can also become graphite with no barrier, which may be too easy, the precursor alone first goes on depositing at 325 °C in rev-vdW-DF2. Only bare C atoms and chains become graphite, so any other fragments can jam the face, and delay that by over 100 K.", "rev-vdW-DF2": 598.0, "r²SCAN+rVV10": 698.0, "optB88-vdW": 573.0}, {"member": "NiSi₂(111)", "note": "No temperature can be given in RPBE. With shared crowding, none. Any metal from the precursor by itself grows at this compound face's rates, though it would soon cover the face, so such growth may be false. The precursor's carbon has no sink in the model's main runs, so any that stays shuts the face, and limits the growth by assumption. A lack of deposition by the precursor alone, or a window's upper end, is therefore no sign that it's stable. In the other limit, if its carbon can also become graphite with no barrier, which may be too easy, the precursor alone first goes on depositing at 150 °C in rev-vdW-DF2. Only bare C atoms and chains become graphite, so any other fragments can jam the face, and delay that by over 100 K. Near or below the simulated amounts of Ni*, DFT's layers rebuild the face or react, so their saturation is unsure, and a real face may go on reacting.", "rev-vdW-DF2": 423.0, "r²SCAN+rVV10": 548.0, "optB88-vdW": 398.0}, {"member": "δ-Ni₂Si(100)", "note": "No temperature can be given in r²SCAN+rVV10 and RPBE. Any metal from the precursor by itself grows at this compound face's rates, though it would soon cover the face, so such growth may be false. At 600 to 625 °C in rev-vdW-DF2 the deposit rises in step with the precursor's dose, though the precursor alone deposits almost nothing. That run has only the shared steps, and may crowd the precursor's own O, N or Si differently, so either result may be false. The precursor's carbon has no sink in the model's main runs, so any that stays shuts the face, and limits the growth by assumption. A lack of deposition by the precursor alone, or a window's upper end, is therefore no sign that it's stable. In the other limit, if its carbon can also become graphite with no barrier, which may be too easy, the precursor alone first goes on depositing at 225 °C in rev-vdW-DF2. Only bare C atoms and chains become graphite, so any other fragments can jam the face, and delay that by over 100 K.", "rev-vdW-DF2": 498.0, "optB88-vdW": 498.0}], "agreement": {"margin": 25.0, "all methods": {"on_each_member's_sign": {"agree": 4, "disagree": 0}, "on_each_pair's_order": {"agree": 4, "disagree": 1, "too_close_to_tell": 1}}, "optB88-vdW against rev-vdW-DF2": {"on_each_member's_sign": {"agree": 4, "disagree": 0}, "on_each_pair's_order": {"agree": 4, "disagree": 1, "too_close_to_tell": 1}, "mean_difference": -75.0, "mean_absolute_difference_as_percent_of_the_mean_size": 13.4, "mean_absolute_difference_in_changes_between_members_as_percent_of_their_mean_size": 75.0}, "r²SCAN+rVV10 against rev-vdW-DF2": {"on_each_member's_sign": {"agree": 2, "disagree": 0}, "on_each_pair's_order": {"agree": 1, "disagree": 0}, "mean_difference": 112.0, "mean_absolute_difference_as_percent_of_the_mean_size": 22.0, "mean_absolute_difference_in_changes_between_members_as_percent_of_their_mean_size": 14.3}}}, {"quantity": "the lowest temperature at which one dose of the precursor by itself leaves a C atom a nm² in broken ligands, in K", "methods_and_checks": ["Our own mean-field simulations of thermal ALD on one face of the film, every 25 °C from 50 to 650 °C, with rate constants from plane-wave DFT: rev-vdW-DF2's structures and vibrations, and each functional's single points. Doses are 10 Pa of the precursor for 2 s and 100 Pa of each co-reactant for 10 s. optB88-vdW is close kin to rev-vdW-DF2, and RPBE has no dispersion, which can give a molecule a false barrier to landing. The model has only the film's own surface and buries free carbon only where a quantity says so, so it can miss the decomposition that ends a real window. It assumes that by-products never return, so that an uphill cycle can run, that a dose of Si or B limits itself, and that just one layer of a compound film can react in a cycle, and mixes freely. It also assumes that H and a co-reactant's own species don't crowd the precursor's, though in DFT's layers they do. Many windows rest on that, so a note gives rev-vdW-DF2's value with shared crowding where it differs. Each cycle has its own list of steps, whose choice can change a carbon-bearing precursor's growth hundreds of times, and decide whether there is any. A full layer can jam, since a step's products need their whole size in it, which can give a false lack of growth. Growth can be very sensitive to those sizes: making one residue 7% smaller cut one cycle's a hundredfold, and giving fragments that differ only in H their own sizes, in place of one, moved some onsets by over 200 K, in several functionals alike. Growth counts as the film's where it's near its composition, the precursor doesn't go on depositing with its residues, and no one foreign solid stays favoured, with over one atom a nm² of its foreign elements on the face, through all the doses (in unlimited growth, the precursor's) of the last cycle, or of most of the last ones where they swing. One usually is after some dose, so a real film may be impure. Growth doesn't count as self-limited where a longer dose of the precursor, or of a co-reactant with Al or Zn, was found to raise the deposit steeply, to several layers. All four functionals put every checked deposition from a halide, a carbonyl or RuO4 too far uphill, by about half of its enthalpy's mean size, so a lack of growth, or etching, may be false even where they agree. This model missed our pass mark against published processes (70% of each outcome right, and temperatures within 50 K, better than guessing their median and 75% in order). So did an earlier version, whose cases guided its changes. It ran at its own doses, on flat faces, and is fitted to no case, but wasn't built blind to any. Growth counted, self-limited or not, at any temperature that the paper tried, unless one foreign solid stayed favoured. The figures are rev-vdW-DF2's. Its new cases are too few for a pass. Of 6 processes that grew the metal, it grew it in 3, but all of those are just old cases with one more dose. In 6 that grew an oxide or a nitride, it grew no metal, but nothing else either. For 7 precursors, its temperatures of decomposition were a mean 219 K from the published ones (42% of the absolute temperature; +162 K with its sign), or 120 K (23%; +40 K) if their carbon can become graphite, against 85 K for guessing their median. Many of the published ones are only upper bounds, and one is disputed. On the old cases, which are no test of the changes, it grew the metal in 19 of the 24 that did (RPBE in 4, and rev-vdW-DF2 in 2 if every adsorbate crowds every other), and wrongly in 3 of the 11 that didn't. It was off by 78 K (16%; +58 K) in 18 lowest reported temperatures of growth, against 47 K for guessing, and by 267 K (50%; +255 K) in 8 of decomposition, or 126 K (24%; +37 K) with graphite, against 86 K. Temperatures outside 50 to 650 °C count as those ends, and without graphite 9 of the 15 precursors didn't decompose below 650 °C. Most of the processes that grew the metal burn the ligands of Ru, Rh or Ir, and none confirms the model's growth from a chloride, or of a silicide or an aluminide. The model also missed our pass mark on published processes for Co, Cu, Ni, Pt, W and four nitrides, with no silicide or aluminide among them. They were listed beforehand, but the model was then changed after runs on closely related cycles, and a few weren't calculated. In rev-vdW-DF2 it grew the metal in 13 of 15 that did (7 if every adsorbate crowds every other, and 4 in RPBE), though two of those were only a Cu precursor's own decomposition. The count stayed at 13 until more of nitrogen's steps were added, which made it 14, but that came after these results had been seen, so the gain is no test. It grew the metal in just 2 of 12 more that had been set aside as poorer tests. It grew a conducting nitride in 2 of 10 that did, and only from 450 °C. Of 28 that gave an oxide, another nitride or nothing, it wrongly grew the conductor in 11 (4 with that crowding), and nothing in 14. With O₂ or O₃ as the only co-reactant, all 12 processes of Co, Cu, Ni and W really gave oxides, but it gave the metal in 7. It was off by a mean 122 K (23% of the absolute temperature; +89 K with its sign) in 11 lowest reported temperatures of growth, most of all on the nitrides, against 79 K for guessing their median. In 11 temperatures of decomposition, many only bounds and none on Cu or Ni, it was off by 264 K (51%; +264 K), or 135 K (26%; +84 K) with graphite, against 66 K. Those figures count as 650 °C the 2 that didn't grow below that, and the 7 that didn't decompose (1 with graphite)."], "members": [{"member": "NiSi(010)", "note": "None up to 923 K in RPBE. Perhaps lower in rev-vdW-DF2, r²SCAN+rVV10 and optB88-vdW. Any metal from the precursor by itself grows at this compound face's rates, though it would soon cover the face, so such growth may be false. The precursor's carbon has no sink in the model's main runs, so any that stays shuts the face, and limits the growth by assumption. A lack of deposition by the precursor alone, or a window's upper end, is therefore no sign that it's stable. In the other limit, if its carbon can also become graphite with no barrier, which may be too easy, the precursor alone first goes on depositing at 400 °C in rev-vdW-DF2. Only bare C atoms and chains become graphite, so any other fragments can jam the face, and delay that by over 100 K.", "rev-vdW-DF2": 323.0, "r²SCAN+rVV10": 323.0, "optB88-vdW": 323.0}, {"member": "NiSi(111)", "note": "None up to 923 K in RPBE. Perhaps lower in rev-vdW-DF2, r²SCAN+rVV10 and optB88-vdW. Any metal from the precursor by itself grows at this compound face's rates, though it would soon cover the face, so such growth may be false. The precursor's carbon has no sink in the model's main runs, so any that stays shuts the face, and limits the growth by assumption. A lack of deposition by the precursor alone, or a window's upper end, is therefore no sign that it's stable. In the other limit, if its carbon can also become graphite with no barrier, which may be too easy, the precursor alone first goes on depositing at 325 °C in rev-vdW-DF2. Only bare C atoms and chains become graphite, so any other fragments can jam the face, and delay that by over 100 K.", "rev-vdW-DF2": 323.0, "r²SCAN+rVV10": 323.0, "optB88-vdW": 323.0}, {"member": "NiSi₂(111)", "note": "None up to 923 K in RPBE. Perhaps lower in rev-vdW-DF2, r²SCAN+rVV10 and optB88-vdW. Any metal from the precursor by itself grows at this compound face's rates, though it would soon cover the face, so such growth may be false. The precursor's carbon has no sink in the model's main runs, so any that stays shuts the face, and limits the growth by assumption. A lack of deposition by the precursor alone, or a window's upper end, is therefore no sign that it's stable. In the other limit, if its carbon can also become graphite with no barrier, which may be too easy, the precursor alone first goes on depositing at 150 °C in rev-vdW-DF2. Only bare C atoms and chains become graphite, so any other fragments can jam the face, and delay that by over 100 K. Near or below the simulated amounts of Ni*, DFT's layers rebuild the face or react, so their saturation is unsure, and a real face may go on reacting.", "rev-vdW-DF2": 323.0, "r²SCAN+rVV10": 323.0, "optB88-vdW": 323.0}, {"member": "δ-Ni₂Si(100)", "note": "None up to 923 K in RPBE. Perhaps lower in rev-vdW-DF2, r²SCAN+rVV10 and optB88-vdW. Any metal from the precursor by itself grows at this compound face's rates, though it would soon cover the face, so such growth may be false. At 600 to 625 °C in rev-vdW-DF2 the deposit rises in step with the precursor's dose, though the precursor alone deposits almost nothing. That run has only the shared steps, and may crowd the precursor's own O, N or Si differently, so either result may be false. The precursor's carbon has no sink in the model's main runs, so any that stays shuts the face, and limits the growth by assumption. A lack of deposition by the precursor alone, or a window's upper end, is therefore no sign that it's stable. In the other limit, if its carbon can also become graphite with no barrier, which may be too easy, the precursor alone first goes on depositing at 225 °C in rev-vdW-DF2. Only bare C atoms and chains become graphite, so any other fragments can jam the face, and delay that by over 100 K.", "rev-vdW-DF2": 323.0, "r²SCAN+rVV10": 323.0, "optB88-vdW": 323.0}], "agreement": {"margin": 25.0, "all methods": {"on_each_member's_sign": {"agree": 4, "disagree": 0}, "on_each_pair's_order": {"agree": 0, "disagree": 0, "too_close_to_tell": 6}}, "r²SCAN+rVV10 against rev-vdW-DF2": {"on_each_member's_sign": {"agree": 4, "disagree": 0}, "on_each_pair's_order": {"agree": 0, "disagree": 0, "too_close_to_tell": 6}, "mean_difference": 0.0, "mean_absolute_difference_as_percent_of_the_mean_size": 0.0, "mean_absolute_difference_in_changes_between_members_as_percent_of_their_mean_size": null}, "optB88-vdW against rev-vdW-DF2": {"on_each_member's_sign": {"agree": 4, "disagree": 0}, "on_each_pair's_order": {"agree": 0, "disagree": 0, "too_close_to_tell": 6}, "mean_difference": 0.0, "mean_absolute_difference_as_percent_of_the_mean_size": 0.0, "mean_absolute_difference_in_changes_between_members_as_percent_of_their_mean_size": null}}}, {"quantity": "the lowest temperature at which the precursor by itself goes on depositing if its carbon can also become graphite with no barrier, in K", "methods_and_checks": ["Our own mean-field simulations of thermal ALD on one face of the film, every 25 °C from 50 to 650 °C, with rate constants from plane-wave DFT: rev-vdW-DF2's structures and vibrations, and each functional's single points. Doses are 10 Pa of the precursor for 2 s and 100 Pa of each co-reactant for 10 s. optB88-vdW is close kin to rev-vdW-DF2, and RPBE has no dispersion, which can give a molecule a false barrier to landing. The model has only the film's own surface and buries free carbon only where a quantity says so, so it can miss the decomposition that ends a real window. It assumes that by-products never return, so that an uphill cycle can run, that a dose of Si or B limits itself, and that just one layer of a compound film can react in a cycle, and mixes freely. It also assumes that H and a co-reactant's own species don't crowd the precursor's, though in DFT's layers they do. Many windows rest on that, so a note gives rev-vdW-DF2's value with shared crowding where it differs. Each cycle has its own list of steps, whose choice can change a carbon-bearing precursor's growth hundreds of times, and decide whether there is any. A full layer can jam, since a step's products need their whole size in it, which can give a false lack of growth. Growth can be very sensitive to those sizes: making one residue 7% smaller cut one cycle's a hundredfold, and giving fragments that differ only in H their own sizes, in place of one, moved some onsets by over 200 K, in several functionals alike. Growth counts as the film's where it's near its composition, the precursor doesn't go on depositing with its residues, and no one foreign solid stays favoured, with over one atom a nm² of its foreign elements on the face, through all the doses (in unlimited growth, the precursor's) of the last cycle, or of most of the last ones where they swing. One usually is after some dose, so a real film may be impure. Growth doesn't count as self-limited where a longer dose of the precursor, or of a co-reactant with Al or Zn, was found to raise the deposit steeply, to several layers. All four functionals put every checked deposition from a halide, a carbonyl or RuO4 too far uphill, by about half of its enthalpy's mean size, so a lack of growth, or etching, may be false even where they agree. This model missed our pass mark against published processes (70% of each outcome right, and temperatures within 50 K, better than guessing their median and 75% in order). So did an earlier version, whose cases guided its changes. It ran at its own doses, on flat faces, and is fitted to no case, but wasn't built blind to any. Growth counted, self-limited or not, at any temperature that the paper tried, unless one foreign solid stayed favoured. The figures are rev-vdW-DF2's. Its new cases are too few for a pass. Of 6 processes that grew the metal, it grew it in 3, but all of those are just old cases with one more dose. In 6 that grew an oxide or a nitride, it grew no metal, but nothing else either. For 7 precursors, its temperatures of decomposition were a mean 219 K from the published ones (42% of the absolute temperature; +162 K with its sign), or 120 K (23%; +40 K) if their carbon can become graphite, against 85 K for guessing their median. Many of the published ones are only upper bounds, and one is disputed. On the old cases, which are no test of the changes, it grew the metal in 19 of the 24 that did (RPBE in 4, and rev-vdW-DF2 in 2 if every adsorbate crowds every other), and wrongly in 3 of the 11 that didn't. It was off by 78 K (16%; +58 K) in 18 lowest reported temperatures of growth, against 47 K for guessing, and by 267 K (50%; +255 K) in 8 of decomposition, or 126 K (24%; +37 K) with graphite, against 86 K. Temperatures outside 50 to 650 °C count as those ends, and without graphite 9 of the 15 precursors didn't decompose below 650 °C. Most of the processes that grew the metal burn the ligands of Ru, Rh or Ir, and none confirms the model's growth from a chloride, or of a silicide or an aluminide. The model also missed our pass mark on published processes for Co, Cu, Ni, Pt, W and four nitrides, with no silicide or aluminide among them. They were listed beforehand, but the model was then changed after runs on closely related cycles, and a few weren't calculated. In rev-vdW-DF2 it grew the metal in 13 of 15 that did (7 if every adsorbate crowds every other, and 4 in RPBE), though two of those were only a Cu precursor's own decomposition. The count stayed at 13 until more of nitrogen's steps were added, which made it 14, but that came after these results had been seen, so the gain is no test. It grew the metal in just 2 of 12 more that had been set aside as poorer tests. It grew a conducting nitride in 2 of 10 that did, and only from 450 °C. Of 28 that gave an oxide, another nitride or nothing, it wrongly grew the conductor in 11 (4 with that crowding), and nothing in 14. With O₂ or O₃ as the only co-reactant, all 12 processes of Co, Cu, Ni and W really gave oxides, but it gave the metal in 7. It was off by a mean 122 K (23% of the absolute temperature; +89 K with its sign) in 11 lowest reported temperatures of growth, most of all on the nitrides, against 79 K for guessing their median. In 11 temperatures of decomposition, many only bounds and none on Cu or Ni, it was off by 264 K (51%; +264 K), or 135 K (26%; +84 K) with graphite, against 66 K. Those figures count as 650 °C the 2 that didn't grow below that, and the 7 that didn't decompose (1 with graphite)."], "members": [{"member": "NiSi(010)", "note": "No temperature can be given in RPBE. With shared crowding, 448 K. Any metal from the precursor by itself grows at this compound face's rates, though it would soon cover the face, so such growth may be false. The precursor's carbon has no sink in the model's main runs, so any that stays shuts the face, and limits the growth by assumption. A lack of deposition by the precursor alone, or a window's upper end, is therefore no sign that it's stable. In the other limit, if its carbon can also become graphite with no barrier, which may be too easy, the precursor alone first goes on depositing at 400 °C in rev-vdW-DF2. Only bare C atoms and chains become graphite, so any other fragments can jam the face, and delay that by over 100 K.", "rev-vdW-DF2": 673.0, "r²SCAN+rVV10": 723.0, "optB88-vdW": 473.0}, {"member": "NiSi(111)", "note": "No temperature can be given in RPBE. With shared crowding, none. Any metal from the precursor by itself grows at this compound face's rates, though it would soon cover the face, so such growth may be false. The precursor's carbon has no sink in the model's main runs, so any that stays shuts the face, and limits the growth by assumption. A lack of deposition by the precursor alone, or a window's upper end, is therefore no sign that it's stable. In the other limit, if its carbon can also become graphite with no barrier, which may be too easy, the precursor alone first goes on depositing at 325 °C in rev-vdW-DF2. Only bare C atoms and chains become graphite, so any other fragments can jam the face, and delay that by over 100 K.", "rev-vdW-DF2": 598.0, "r²SCAN+rVV10": 698.0, "optB88-vdW": 573.0}, {"member": "NiSi₂(111)", "note": "No temperature can be given in RPBE. With shared crowding, none. Any metal from the precursor by itself grows at this compound face's rates, though it would soon cover the face, so such growth may be false. The precursor's carbon has no sink in the model's main runs, so any that stays shuts the face, and limits the growth by assumption. A lack of deposition by the precursor alone, or a window's upper end, is therefore no sign that it's stable. In the other limit, if its carbon can also become graphite with no barrier, which may be too easy, the precursor alone first goes on depositing at 150 °C in rev-vdW-DF2. Only bare C atoms and chains become graphite, so any other fragments can jam the face, and delay that by over 100 K. Near or below the simulated amounts of Ni*, DFT's layers rebuild the face or react, so their saturation is unsure, and a real face may go on reacting.", "rev-vdW-DF2": 423.0, "r²SCAN+rVV10": 548.0, "optB88-vdW": 398.0}, {"member": "δ-Ni₂Si(100)", "note": "No temperature can be given in RPBE. Any metal from the precursor by itself grows at this compound face's rates, though it would soon cover the face, so such growth may be false. At 600 to 625 °C in rev-vdW-DF2 the deposit rises in step with the precursor's dose, though the precursor alone deposits almost nothing. That run has only the shared steps, and may crowd the precursor's own O, N or Si differently, so either result may be false. The precursor's carbon has no sink in the model's main runs, so any that stays shuts the face, and limits the growth by assumption. A lack of deposition by the precursor alone, or a window's upper end, is therefore no sign that it's stable. In the other limit, if its carbon can also become graphite with no barrier, which may be too easy, the precursor alone first goes on depositing at 225 °C in rev-vdW-DF2. Only bare C atoms and chains become graphite, so any other fragments can jam the face, and delay that by over 100 K.", "rev-vdW-DF2": 498.0, "r²SCAN+rVV10": 748.0, "optB88-vdW": 498.0}], "agreement": {"margin": 25.0, "all methods": {"on_each_member's_sign": {"agree": 4, "disagree": 0}, "on_each_pair's_order": {"agree": 3, "disagree": 2, "too_close_to_tell": 1}}, "r²SCAN+rVV10 against rev-vdW-DF2": {"on_each_member's_sign": {"agree": 4, "disagree": 0}, "on_each_pair's_order": {"agree": 3, "disagree": 1, "too_close_to_tell": 2}, "mean_difference": 131.0, "mean_absolute_difference_as_percent_of_the_mean_size": 24.0, "mean_absolute_difference_in_changes_between_members_as_percent_of_their_mean_size": 73.5}, "optB88-vdW against rev-vdW-DF2": {"on_each_member's_sign": {"agree": 4, "disagree": 0}, "on_each_pair's_order": {"agree": 4, "disagree": 1, "too_close_to_tell": 1}, "mean_difference": -62.5, "mean_absolute_difference_as_percent_of_the_mean_size": 11.4, "mean_absolute_difference_in_changes_between_members_as_percent_of_their_mean_size": 70.6}}}, {"quantity": "the width of the film's window of self-limited growth up to 400 °C, in K (25 for each temperature in it)", "methods_and_checks": ["Our own mean-field simulations of thermal ALD on one face of the film, every 25 °C from 50 to 650 °C, with rate constants from plane-wave DFT: rev-vdW-DF2's structures and vibrations, and each functional's single points. Doses are 10 Pa of the precursor for 2 s and 100 Pa of each co-reactant for 10 s. optB88-vdW is close kin to rev-vdW-DF2, and RPBE has no dispersion, which can give a molecule a false barrier to landing. The model has only the film's own surface and buries free carbon only where a quantity says so, so it can miss the decomposition that ends a real window. It assumes that by-products never return, so that an uphill cycle can run, that a dose of Si or B limits itself, and that just one layer of a compound film can react in a cycle, and mixes freely. It also assumes that H and a co-reactant's own species don't crowd the precursor's, though in DFT's layers they do. Many windows rest on that, so a note gives rev-vdW-DF2's value with shared crowding where it differs. Each cycle has its own list of steps, whose choice can change a carbon-bearing precursor's growth hundreds of times, and decide whether there is any. A full layer can jam, since a step's products need their whole size in it, which can give a false lack of growth. Growth can be very sensitive to those sizes: making one residue 7% smaller cut one cycle's a hundredfold, and giving fragments that differ only in H their own sizes, in place of one, moved some onsets by over 200 K, in several functionals alike. Growth counts as the film's where it's near its composition, the precursor doesn't go on depositing with its residues, and no one foreign solid stays favoured, with over one atom a nm² of its foreign elements on the face, through all the doses (in unlimited growth, the precursor's) of the last cycle, or of most of the last ones where they swing. One usually is after some dose, so a real film may be impure. Growth doesn't count as self-limited where a longer dose of the precursor, or of a co-reactant with Al or Zn, was found to raise the deposit steeply, to several layers. All four functionals put every checked deposition from a halide, a carbonyl or RuO4 too far uphill, by about half of its enthalpy's mean size, so a lack of growth, or etching, may be false even where they agree. This model missed our pass mark against published processes (70% of each outcome right, and temperatures within 50 K, better than guessing their median and 75% in order). So did an earlier version, whose cases guided its changes. It ran at its own doses, on flat faces, and is fitted to no case, but wasn't built blind to any. Growth counted, self-limited or not, at any temperature that the paper tried, unless one foreign solid stayed favoured. The figures are rev-vdW-DF2's. Its new cases are too few for a pass. Of 6 processes that grew the metal, it grew it in 3, but all of those are just old cases with one more dose. In 6 that grew an oxide or a nitride, it grew no metal, but nothing else either. For 7 precursors, its temperatures of decomposition were a mean 219 K from the published ones (42% of the absolute temperature; +162 K with its sign), or 120 K (23%; +40 K) if their carbon can become graphite, against 85 K for guessing their median. Many of the published ones are only upper bounds, and one is disputed. On the old cases, which are no test of the changes, it grew the metal in 19 of the 24 that did (RPBE in 4, and rev-vdW-DF2 in 2 if every adsorbate crowds every other), and wrongly in 3 of the 11 that didn't. It was off by 78 K (16%; +58 K) in 18 lowest reported temperatures of growth, against 47 K for guessing, and by 267 K (50%; +255 K) in 8 of decomposition, or 126 K (24%; +37 K) with graphite, against 86 K. Temperatures outside 50 to 650 °C count as those ends, and without graphite 9 of the 15 precursors didn't decompose below 650 °C. Most of the processes that grew the metal burn the ligands of Ru, Rh or Ir, and none confirms the model's growth from a chloride, or of a silicide or an aluminide. The model also missed our pass mark on published processes for Co, Cu, Ni, Pt, W and four nitrides, with no silicide or aluminide among them. They were listed beforehand, but the model was then changed after runs on closely related cycles, and a few weren't calculated. In rev-vdW-DF2 it grew the metal in 13 of 15 that did (7 if every adsorbate crowds every other, and 4 in RPBE), though two of those were only a Cu precursor's own decomposition. The count stayed at 13 until more of nitrogen's steps were added, which made it 14, but that came after these results had been seen, so the gain is no test. It grew the metal in just 2 of 12 more that had been set aside as poorer tests. It grew a conducting nitride in 2 of 10 that did, and only from 450 °C. Of 28 that gave an oxide, another nitride or nothing, it wrongly grew the conductor in 11 (4 with that crowding), and nothing in 14. With O₂ or O₃ as the only co-reactant, all 12 processes of Co, Cu, Ni and W really gave oxides, but it gave the metal in 7. It was off by a mean 122 K (23% of the absolute temperature; +89 K with its sign) in 11 lowest reported temperatures of growth, most of all on the nitrides, against 79 K for guessing their median. In 11 temperatures of decomposition, many only bounds and none on Cu or Ni, it was off by 264 K (51%; +264 K), or 135 K (26%; +84 K) with graphite, against 66 K. Those figures count as 650 °C the 2 that didn't grow below that, and the 7 that didn't decompose (1 with graphite)."], "members": [{"member": "NiSi(010)", "note": "Any metal from the precursor by itself grows at this compound face's rates, though it would soon cover the face, so such growth may be false. The precursor's carbon has no sink in the model's main runs, so any that stays shuts the face, and limits the growth by assumption. A lack of deposition by the precursor alone, or a window's upper end, is therefore no sign that it's stable. In the other limit, if its carbon can also become graphite with no barrier, which may be too easy, the precursor alone first goes on depositing at 400 °C in rev-vdW-DF2. Only bare C atoms and chains become graphite, so any other fragments can jam the face, and delay that by over 100 K. Growth counts as self-limited at 350 to 375 °C in optB88-vdW, though it's unlimited at a lower temperature. Only thresholds tell the two apart, so it may still rise in step with the dose. At 375 to 400 °C in rev-vdW-DF2 the cycles don't settle, but swing, and their mean is given. Such swings need the model's uniform layer, and may not be real.", "rev-vdW-DF2": 0.0, "r²SCAN+rVV10": 0.0, "optB88-vdW": 0.0, "RPBE": 0.0}, {"member": "NiSi(111)", "note": "Any metal from the precursor by itself grows at this compound face's rates, though it would soon cover the face, so such growth may be false. The precursor's carbon has no sink in the model's main runs, so any that stays shuts the face, and limits the growth by assumption. A lack of deposition by the precursor alone, or a window's upper end, is therefore no sign that it's stable. In the other limit, if its carbon can also become graphite with no barrier, which may be too easy, the precursor alone first goes on depositing at 325 °C in rev-vdW-DF2. Only bare C atoms and chains become graphite, so any other fragments can jam the face, and delay that by over 100 K.", "rev-vdW-DF2": 0.0, "r²SCAN+rVV10": 0.0, "optB88-vdW": 0.0, "RPBE": 0.0}, {"member": "NiSi₂(111)", "note": "Any metal from the precursor by itself grows at this compound face's rates, though it would soon cover the face, so such growth may be false. The precursor's carbon has no sink in the model's main runs, so any that stays shuts the face, and limits the growth by assumption. A lack of deposition by the precursor alone, or a window's upper end, is therefore no sign that it's stable. In the other limit, if its carbon can also become graphite with no barrier, which may be too easy, the precursor alone first goes on depositing at 150 °C in rev-vdW-DF2. Only bare C atoms and chains become graphite, so any other fragments can jam the face, and delay that by over 100 K. Growth counts as self-limited at 500 to 525 °C in r²SCAN+rVV10, though it's unlimited at a lower temperature. Only thresholds tell the two apart, so it may still rise in step with the dose. At 100 °C in optB88-vdW, where no growth is given, Ni starts to deposit within 200 more cycles, though perhaps not as the pure film. A functional was run so long at one temperature at most, so growth may start late at others too. Near or below the simulated amounts of Ni* and Cl*, DFT's layers rebuild the face or react, so their saturation is unsure, and a real face may go on reacting.", "rev-vdW-DF2": 0.0, "r²SCAN+rVV10": 0.0, "optB88-vdW": 0.0, "RPBE": 0.0}, {"member": "δ-Ni₂Si(100)", "note": "Any metal from the precursor by itself grows at this compound face's rates, though it would soon cover the face, so such growth may be false. At 600 to 625 °C in rev-vdW-DF2 the deposit rises in step with the precursor's dose, though the precursor alone deposits almost nothing. That run has only the shared steps, and may crowd the precursor's own O, N or Si differently, so either result may be false. The precursor's carbon has no sink in the model's main runs, so any that stays shuts the face, and limits the growth by assumption. A lack of deposition by the precursor alone, or a window's upper end, is therefore no sign that it's stable. In the other limit, if its carbon can also become graphite with no barrier, which may be too easy, the precursor alone first goes on depositing at 225 °C in rev-vdW-DF2. Only bare C atoms and chains become graphite, so any other fragments can jam the face, and delay that by over 100 K. Growth counts as self-limited at 425 to 550 °C in rev-vdW-DF2, though it's unlimited at a lower temperature. Only thresholds tell the two apart, so it may still rise in step with the dose. At 250 °C in rev-vdW-DF2 the cycles don't settle, but swing, and their mean is given. Such swings need the model's uniform layer, and may not be real. Near or below the simulated amounts of Si* and SiCl*, DFT's layers rebuild the face or react, so their saturation is unsure, and a real face may go on reacting.", "rev-vdW-DF2": 0.0, "r²SCAN+rVV10": 0.0, "optB88-vdW": 0.0, "RPBE": 0.0}], "agreement": {"margin": 25.0, "all methods but RPBE": {"on_each_member's_sign": {"agree": 0, "disagree": 0, "too_close_to_tell": 4}, "on_each_pair's_order": {"agree": 0, "disagree": 0, "too_close_to_tell": 6}}, "all methods": {"on_each_member's_sign": {"agree": 0, "disagree": 0, "too_close_to_tell": 4}, "on_each_pair's_order": {"agree": 0, "disagree": 0, "too_close_to_tell": 6}}, "r²SCAN+rVV10 against rev-vdW-DF2": {"on_each_member's_sign": {"agree": 0, "disagree": 0, "too_close_to_tell": 4}, "on_each_pair's_order": {"agree": 0, "disagree": 0, "too_close_to_tell": 6}, "mean_difference": 0.0, "mean_absolute_difference_as_percent_of_the_mean_size": null, "mean_absolute_difference_in_changes_between_members_as_percent_of_their_mean_size": null}, "optB88-vdW against rev-vdW-DF2": {"on_each_member's_sign": {"agree": 0, "disagree": 0, "too_close_to_tell": 4}, "on_each_pair's_order": {"agree": 0, "disagree": 0, "too_close_to_tell": 6}, "mean_difference": 0.0, "mean_absolute_difference_as_percent_of_the_mean_size": null, "mean_absolute_difference_in_changes_between_members_as_percent_of_their_mean_size": null}, "RPBE against rev-vdW-DF2": {"on_each_member's_sign": {"agree": 0, "disagree": 0, "too_close_to_tell": 4}, "on_each_pair's_order": {"agree": 0, "disagree": 0, "too_close_to_tell": 6}, "mean_difference": 0.0, "mean_absolute_difference_as_percent_of_the_mean_size": null, "mean_absolute_difference_in_changes_between_members_as_percent_of_their_mean_size": null}}}]}